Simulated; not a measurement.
{"property": "nucleation of a metal on a surface: a small cluster, flat against heaped", "metal": "Mo", "atoms": 4, "substrate": "bare β-Si₃N₄(0001)", "series": ["Mo clusters on bare β-Si₃N₄(0001), by the number of atoms", "Clusters of 4 atoms on bare β-Si₃N₄(0001), by the metal", "Clusters of 4 Mo atoms, by the substrate"], "slab": "The slab was cut from the bulk crystal, with five atomic planes. Its lowest layers are held at the bulk's places, and their cut bonds are capped with H. Its top was annealed with the learned potential PET-MAD-S 1.6, and r²SCAN+rVV10 then chose among several forms. Its cell has 123 atoms. This is the cleaved face, whose threefold Si and twofold N atoms have states in the gap. The crystal's own narrow channels run straight through the slab, to its held back. So a structure in which the slab's atoms have moved far can count some of that gain as binding.", "method": "Plane-wave PAW DFT, with a dipole correction, a 2×2 k-mesh and 0.03 eV of Gaussian smearing, from which the energies are extrapolated to none. r²SCAN+rVV10 (cutoff 510 eV) chose the structures. PBEsol (510 eV) and rev-vdW-DF2 (510 eV) relaxed those again wherever they give a value, with no wider search. All are on r²SCAN+rVV10's lattice. HSE06+D3(BJ) (510 eV) gives single points on r²SCAN+rVV10's structures. In the DFT code each final energy had a search for lower electronic states with collinear spins, which doesn't try every magnetic order. There is no spin–orbit, zero-point or thermal term, and no vibrations were calculated. The free atom is in each method's lowest state, which needn't be the real atom's.", "search": "The learned potentials PET-MAD-S v1.6.0 and PET-OMat-S v1.0.0 (with D3) and a third one relaxed 510 random, grown and altered starts, and any that split or came within 4.3 Å of its periodic image was dropped. r²SCAN+rVV10 at 450 eV on a 1×1 k-mesh shifted off Γ began to relax 15 of their low structures, and went on with 3, of which 2 had the full settings. A potential also chose some of the relaxations' steps, but every structure here ends on DFT's own forces (at most 0.06 eV/Å, or 0.08 in the other relaxed methods).", "definitions": "A cluster is heaped if an atom sits on top of others, or stands over 1.2 Å above one and clearly further from the slab, so an upright one counts. Any other is called flat, and can be tilted, puckered or even three-dimensional. Either may be a saddle. One under which a bond of the slab has parted counts apart, as reacted. Reactions, alloying and defects weren't searched for. But for their difference, the energies are of the lower of flat and heaped, and a positive binding is a gain.", "known_errors": "This method missed our own marks against measurements. In r²SCAN+rVV10, dimers' binding on metals had a median error of 47% (0.09 eV; always guessing the measured median gives 34%), too strong in 6 of 14, with the right sign in 10 of 11 changes over 0.1 eV. Lone atoms' binding, nearly all on metals, had a median error of 26% (0.53 eV; always guessing the measured median gives 15%), too strong in 21 of 26, with the right sign in 48 of 62 changes over 0.1 eV. Whether the flat cluster of six is the lower gave the observed wetting in 50 of 59 pairs, and wrongly said 'wets' in 9 and 'does not wet' in 0, while guessing that metals alone are wetted gets 50. No nitride, silica or passivated face was among these. A search of twice the effort from another seed, on 25 random pairs of this sort, ended over 0.1 eV lower for 8 of 129 structures and as much higher for 1 (by at most 1.2 eV, or 11% of that one's binding against free atoms). It found 6 forms that the first hadn't, and missed 3. With a denser mesh (and a metal one layer thicker) or a wider sheet, the binding per atom of 12 clusters of four against free atoms moved by at most 0.09 eV (2%). Heaped less flat moved by at most 0.11 eV (10% of its mean size), but for one case whose new search missed the lowest heap, by 2.0 eV.", "doubts": ["Some of these results are doubtful; see the notes after them."], "note": "Its flat form's atoms differ in height by 0.8 Å, so that form isn't a level layer. Its heaped form reaches 1.4 Å deeper than the flat one, into the surface or a hollow of it, and so isn't a mound on top.", "energies_eV": {"heaped less flat, for the whole cluster (positive if flat is lower)": {"r²SCAN+rVV10": -0.23, "PBEsol": -1.19, "rev-vdW-DF2": -0.83, "HSE06+D3(BJ)": -0.1}, "binding per atom, against lone adatoms": {"r²SCAN+rVV10": -0.11, "PBEsol": 0.18, "rev-vdW-DF2": 0.14, "HSE06+D3(BJ)": -0.15}, "binding of the last atom, against a lone adatom": {"r²SCAN+rVV10": -0.56, "PBEsol": 0.12, "rev-vdW-DF2": -0.08}, "energy per atom over the bulk metal": {"r²SCAN+rVV10": 0.99, "PBEsol": 0.93, "rev-vdW-DF2": 0.92}, "binding per atom, against free atoms": {"r²SCAN+rVV10": 5.0, "PBEsol": 6.19, "rev-vdW-DF2": 5.84, "HSE06+D3(BJ)": 5.1}, "binding against two clusters, of 2 and 2 atoms": {"r²SCAN+rVV10": -0.72, "PBEsol": -1.32, "rev-vdW-DF2": -1.23, "HSE06+D3(BJ)": -0.37}}, "agreement_on_the_sign": {"heaped less flat, for the whole cluster (positive if flat is lower)": "all 4 methods agree", "binding per atom, against lone adatoms": "the methods disagree"}, "structures_in_r²SCAN+rVV10": {"surface_cell_ang": [[13.16, 0.0], [-6.58, 11.4]], "flat": {"shape": "planar", "raised_atoms": 0, "distances_between_neighbours_ang": [2.14, 3.26, 3.33], "each_atom's_nearest_in_the_slab_ang": ["N 2.10, N 2.40", "N 2.04", "N 2.03, N 2.05", "N 2.13, N 2.30, N 2.40"], "heights_over_the_clean_slab's_highest_atom_but_H_ang": [0.67, 1.28, 0.5, 0.44], "largest_move_of_a_slab_atom_but_H_ang": 0.54, "bader_charge_e": 3.36, "atoms'_Hirshfeld_moments_muB": [1.5, -0.8, 2.1, -2.5], "moment_of_the_cell_muB": 0.0, "highest_filled_and_lowest_empty_level_on_the_mesh_from_the_vacuum_eV": [-4.21, -3.95], "binding_within_the_cluster_lifted_off_and_frozen_eV": 3.97, "binding_of_that_frozen_cluster_to_the_slab_eV": 15.79, "distance_to_its_periodic_image_ang": 7.3, "atoms_from_its_middle_ang": ["Mo -1.11 -0.98 -0.05", "Mo -0.48 0.97 0.56", "Mo 0.95 3.79 -0.22", "Mo 0.65 -3.79 -0.28"], "nearest_slab_atoms_ang": ["N 2.39 2.61 -1.02", "N -1.23 2.00 -1.04", "N 0.59 5.63 -1.05", "N 0.49 -1.83 -1.11", "N -0.88 -5.37 -0.97", "N -1.47 -0.41 -2.35", "N 2.59 -5.03 -0.96", "Si 2.30 5.66 -0.97", "Si 2.23 -1.97 -0.84", "Si -1.76 -3.92 -0.91", "N -3.52 -1.35 -0.90", "Si 1.66 1.02 -0.91", "Si -0.44 -1.82 -2.55", "Si -1.70 3.64 -0.88", "Si -0.77 1.19 -2.47", "N 2.85 4.93 -2.47", "Si -3.21 -0.55 -2.38", "N -1.53 -3.13 -2.50", "N 2.74 -2.69 -2.42", "Si 3.34 3.27 -2.36", "Si 2.09 -6.56 -1.21", "Si -0.46 5.85 -2.39", "N 0.91 0.91 -2.50", "N -1.51 4.46 -2.43"]}, "heaped": {"shape": "three-dimensional", "raised_atoms": 3, "distances_between_neighbours_ang": [2.36, 2.38, 2.4, 2.71, 2.73, 2.73], "each_atom's_nearest_in_the_slab_ang": ["N 2.13", "N 2.32, N 2.33, N 2.34, N 2.39, N 2.40, N 2.41", "N 2.11", "N 2.11"], "heights_over_the_clean_slab's_highest_atom_but_H_ang": [1.4, -0.95, 1.4, 1.39], "largest_move_of_a_slab_atom_but_H_ang": 0.56, "bader_charge_e": 2.52, "atoms'_Hirshfeld_moments_muB": [-0.1, 0.1, -0.5, 0.5], "moment_of_the_cell_muB": 0.0, "highest_filled_and_lowest_empty_level_on_the_mesh_from_the_vacuum_eV": [-3.89, -3.26], "binding_within_the_cluster_lifted_off_and_frozen_eV": 6.16, "binding_of_that_frozen_cluster_to_the_slab_eV": 13.84, "distance_to_its_periodic_image_ang": 11.1, "atoms_from_its_middle_ang": ["Mo 1.38 0.02 0.59", "Mo -0.01 -0.02 -1.76", "Mo -0.67 1.19 0.59", "Mo -0.70 -1.19 0.58"], "nearest_slab_atoms_ang": ["N -0.19 2.23 -1.18", "N -1.86 -1.30 -1.18", "N 2.04 -0.96 -1.17", "N 0.19 -2.29 -2.50", "N -2.08 0.95 -2.49", "N 1.87 1.30 -2.50", "Si 1.50 2.07 -0.82", "Si 1.05 -2.35 -0.83", "Si -2.57 0.25 -0.82", "Si -1.57 -2.28 -2.52", "Si 2.74 -0.23 -2.52", "Si -1.19 2.47 -2.52", "N -1.98 -1.41 -3.99", "N 2.19 -1.03 -3.99", "N -0.23 2.39 -3.99"]}}, "states_in_HSE06+D3(BJ)": {"flat": {"moment_of_the_cell_muB": 0.0, "highest_filled_and_lowest_empty_level_on_the_mesh_from_the_vacuum_eV": [-4.3, -3.53]}, "heaped": {"moment_of_the_cell_muB": 0.0, "highest_filled_and_lowest_empty_level_on_the_mesh_from_the_vacuum_eV": [-4.15, -3.0]}, "clean slab": {"band_edges_from_the_vacuum_on_a_3x3_mesh_through_Gamma_eV": [-6.75, -3.02]}, "D3's_part_of_heaped_less_flat_which_can_jump_with_coordination_eV": 0.11}, "lone_adatom": {"binding_against_the_free_atom_eV": {"r²SCAN+rVV10": 5.11, "PBEsol": 6.02, "rev-vdW-DF2": 5.69, "HSE06+D3(BJ)": 5.25}, "in_r²SCAN+rVV10": {"each_atom's_nearest_in_the_slab_ang": ["N 1.96, N 2.23"], "heights_over_the_clean_slab's_highest_atom_but_H_ang": [0.39], "largest_move_of_a_slab_atom_but_H_ang": 0.45, "bader_charge_e": 1.24, "atoms'_Hirshfeld_moments_muB": [2.1], "moment_of_the_cell_muB": 2.0, "highest_filled_and_lowest_empty_level_on_the_mesh_from_the_vacuum_eV": [-5.47, -4.18]}}, "free_atom's_unpaired_electrons": {"r²SCAN+rVV10": 6.0, "PBEsol": 6.0, "rev-vdW-DF2": 6.0, "HSE06+D3(BJ)": 6.0}, "bulk_metal_cohesive_energy_eV": {"r²SCAN+rVV10": 5.99, "PBEsol": 7.12, "rev-vdW-DF2": 6.76}, "clean_slab_in_r²SCAN+rVV10": {"band_edges_from_the_vacuum_on_a_3x3_mesh_through_Gamma_eV": [-6.19, -3.34]}, "other_runs": "Those of the lone adatom, the clean slab and the other references are in this pair's record of two atoms, and each smaller cluster's in its own.", "notes_on_the_results": {"doubts": ["An atom of the heaped cluster lies 0.9 Å below the slab's highest atom but H, and so in the surface or a hollow of it.", "The lowest cluster of 3 lies at another depth than this size's, by over 1.5 Å. So a binding that counts from such a one includes a change of place, and can be large and of either sign.", "The lone adatom is only metastable. A separate search found one that stretches or opens a bond of the surface, and is more strongly bound by 0.27 eV in PBEsol (4% of its binding), 0.21 eV in rev-vdW-DF2 (4% of its binding) and 0.10 eV in r²SCAN+rVV10 (2% of its binding)."]}, "run_times": ["relaxations with a learned potential, and not DFT, 5 runs (127 atoms): 1 to 13 s each on one shared H100.", "search for a cluster's structures on the learned potential PET-MAD-S v1.6.0 (127 atoms): 1,751 s on 8 vCPUs (AMD EPYC).", "search for a cluster's structures on the learned potential PET-OMat-S v1.0.0 (127 atoms): 1,109 s on 8 vCPUs (AMD EPYC).", "r²SCAN+rVV10 points of a first look at a cluster, in the DFT code, 9 runs (127 atoms): 214 to 776 s each on 8 vCPUs (AMD EPYC, Intel Xeon).", "r²SCAN+rVV10 points of a first look at a cluster (first steps chosen on PET-MAD-S v1.6.0, corrected to them), in the DFT code, 3 runs (127 atoms): 399 to 596 s each on 8 vCPUs (AMD EPYC, Intel Xeon).", "r²SCAN+rVV10 points of a first look at a cluster (first steps chosen on PET-OMat-S v1.0.0, corrected to them), in the DFT code, 3 runs (127 atoms): 369 to 658 s each on 8 vCPUs (AMD EPYC, Intel Xeon).", "r²SCAN+rVV10 points that relax a cluster (first steps chosen on PET-MAD-S v1.6.0, corrected to them), in the DFT code (127 atoms): 214 s on 8 vCPUs (Intel Xeon).", "r²SCAN+rVV10 points that relax a cluster (first steps chosen on PET-OMat-S v1.0.0, corrected to them), in the DFT code, 2 runs (127 atoms): 239 to 318 s each on 8 vCPUs (AMD EPYC).", "r²SCAN+rVV10 points that relax a cluster, with the search for lower states (first steps chosen on PET-MAD-S v1.6.0, corrected to them), in the DFT code (127 atoms): 676 s on 16 vCPUs (AMD EPYC).", "r²SCAN+rVV10 points that relax a cluster, with the search for lower states (first steps chosen on PET-OMat-S v1.0.0, corrected to them), in the DFT code (127 atoms): 674 s on 16 vCPUs (AMD EPYC).", "PBEsol points that relax a cluster, with the search for lower states (first steps chosen on PET-MAD-S v1.6.0, corrected to them), in the DFT code (127 atoms): 702 s on 16 vCPUs (AMD EPYC).", "rev-vdW-DF2 points that relax a cluster, with the search for lower states (first steps chosen on PET-MAD-S v1.6.0, corrected to them), in the DFT code (127 atoms): 1,284 s on 16 vCPUs (AMD EPYC).", "HSE06+D3(BJ) single point of a cluster on its slab, with the search for lower states, in the DFT code, 2 runs (127 atoms): 81 to 109 s each on one H200.", "r²SCAN+rVV10 single points of a cluster lifted off its slab, with the search for lower states, in the DFT code, 2 runs (4 atoms): 503 to 675 s each on 8 vCPUs (AMD EPYC, Intel Xeon).", "PBEsol points that relax a cluster, with the search for lower states (first steps chosen on PET-OMat-S v1.0.0, corrected to them), in the DFT code (127 atoms): 320 s on 16 vCPUs (AMD EPYC).", "rev-vdW-DF2 points that relax a cluster, with the search for lower states (first steps chosen on PET-OMat-S v1.0.0, corrected to them), in the DFT code (127 atoms): 716 s on 16 vCPUs (Intel Xeon)."]}